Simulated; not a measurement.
{"property": "nucleation of a metal on a surface: a small cluster, flat against heaped", "metal": "Ru", "atoms": 2, "substrate": "monolayer WSe₂", "series": ["Ru clusters on monolayer WSe₂, by the number of atoms", "Clusters of 2 atoms on monolayer WSe₂, by the metal", "Clusters of 2 Ru atoms, by the substrate"], "slab": "It's one free-standing layer. Its cell has 48 atoms.", "method": "Plane-wave PAW DFT, with a dipole correction, a 2×2 k-mesh and 0.03 eV of Gaussian smearing, from which the energies are extrapolated to none. r²SCAN+rVV10 (cutoff 450 eV) chose the structures. PBEsol (420 eV) and rev-vdW-DF2 (420 eV) relaxed those again wherever they give a value, with no wider search. Each of these has its own lattice constant. HSE06+D3(BJ) (420 eV) gives single points on r²SCAN+rVV10's structures. In the DFT code each final energy had a search for lower electronic states with collinear spins, which doesn't try every magnetic order. There is no spin–orbit, zero-point or thermal term, and no vibrations were calculated. The free atom is in each method's lowest state, which needn't be the real atom's.", "search": "The learned potentials PET-MAD-S v1.6.0 and PET-OMat-S v1.0.0 (with D3) and a third one relaxed 350 random, grown and altered starts, and any that split or came within 4.3 Å of its periodic image was dropped. r²SCAN+rVV10 at 450 eV on a 1×1 k-mesh shifted off Γ began to relax 17 of their low structures, and went on with 7, of which 4 had the full settings. A potential also chose some of the relaxations' steps, but every structure here ends on DFT's own forces (at most 0.06 eV/Å, or 0.08 in the other relaxed methods).", "definitions": "A cluster is heaped if an atom sits on top of others, or stands over 1.2 Å above one and clearly further from the slab, so an upright one counts. Any other is called flat, and can be tilted, puckered or even three-dimensional. Either may be a saddle. One under which a bond of the slab has parted counts apart, as reacted. Reactions, alloying and defects weren't searched for. But for their difference, the energies are of the lower of flat and heaped, and a positive binding is a gain.", "known_errors": "This method missed our own marks against measurements. In r²SCAN+rVV10, dimers' binding on metals had a median error of 47% (0.09 eV; always guessing the measured median gives 34%), too strong in 6 of 14, with the right sign in 10 of 11 changes over 0.1 eV. Lone atoms' binding, nearly all on metals, had a median error of 26% (0.53 eV; always guessing the measured median gives 15%), too strong in 21 of 26, with the right sign in 48 of 62 changes over 0.1 eV. Whether the flat cluster of six is the lower gave the observed wetting in 50 of 59 pairs, and wrongly said 'wets' in 9 and 'does not wet' in 0, while guessing that metals alone are wetted gets 50. No nitride, silica or passivated face was among these. A search of twice the effort from another seed, on 25 random pairs of this sort, ended over 0.1 eV lower for 8 of 129 structures and as much higher for 1 (by at most 1.2 eV, or 11% of that one's binding against free atoms). It found 6 forms that the first hadn't, and missed 3. With a denser mesh (and a metal one layer thicker) or a wider sheet, the binding per atom of 12 clusters of four against free atoms moved by at most 0.09 eV (2%). Heaped less flat moved by at most 0.11 eV (10% of its mean size), but for one case whose new search missed the lowest heap, by 2.0 eV.", "doubts": ["Some of these results are doubtful; see the notes after them."], "note": "Its flat form's atoms differ in height by 1.0 Å, so that form isn't a level layer.", "energies_eV": {"heaped less flat, for the whole cluster (positive if flat is lower)": {"r²SCAN+rVV10": 0.37, "HSE06+D3(BJ)": 0.43}, "binding per atom, against lone adatoms": {"r²SCAN+rVV10": 0.35, "PBEsol": 0.29, "rev-vdW-DF2": 0.39, "HSE06+D3(BJ)": 0.21}, "binding of the last atom, against a lone adatom": {"r²SCAN+rVV10": 0.69, "PBEsol": 0.58, "rev-vdW-DF2": 0.77, "HSE06+D3(BJ)": 0.43}, "energy per atom over the bulk metal": {"r²SCAN+rVV10": 4.16, "PBEsol": 4.41, "rev-vdW-DF2": 4.25}, "binding per atom, against free atoms": {"r²SCAN+rVV10": 2.51, "PBEsol": 3.36, "rev-vdW-DF2": 2.91, "HSE06+D3(BJ)": 2.37}}, "agreement_on_the_sign": {"heaped less flat, for the whole cluster (positive if flat is lower)": "all 2 methods agree", "binding per atom, against lone adatoms": "all 4 methods agree"}, "changes_of_form": ["In PBEsol the heaped cluster became flat.", "In rev-vdW-DF2 the heaped cluster became flat."], "reacted_over_the_lowest_intact_in_r²SCAN+rVV10_eV": -2.37, "structures_in_r²SCAN+rVV10": {"surface_cell_ang": [[13.2, 0.0], [6.6, 11.43]], "flat": {"shape": "a line", "raised_atoms": 0, "distances_between_neighbours_ang": [2.3], "each_atom's_nearest_in_the_slab_ang": ["Se 2.33, Se 2.33, Se 2.52", "Se 2.65"], "heights_over_the_clean_slab's_highest_atom_but_H_ang": [1.28, 2.26], "largest_move_of_a_slab_atom_but_H_ang": 0.22, "bader_charge_e": 0.32, "atoms'_Hirshfeld_moments_muB": [0.7, 2.8], "moment_of_the_cell_muB": 4.0, "highest_filled_and_lowest_empty_level_on_the_mesh_from_the_vacuum_eV": [-4.4, -3.7], "binding_within_the_cluster_lifted_off_and_frozen_eV": 2.78, "binding_of_that_frozen_cluster_to_the_slab_eV": 2.24, "distance_to_its_periodic_image_ang": 11.5, "atoms_from_its_middle_ang": ["Ru -0.91 0.52 -0.49", "Ru 0.91 -0.52 0.49"], "nearest_slab_atoms_ang": ["Se 0.67 1.74 -1.69", "Se -1.18 -1.46 -1.69", "Se -2.81 1.62 -1.71", "Se 2.14 -1.24 -1.74", "W -1.07 0.61 -3.35"]}, "heaped": {"shape": "a line", "raised_atoms": 1, "distances_between_neighbours_ang": [2.28], "each_atom's_nearest_in_the_slab_ang": ["Se 3.73", "Se 2.42, Se 2.42, Se 2.49"], "heights_over_the_clean_slab's_highest_atom_but_H_ang": [3.35, 1.44], "largest_move_of_a_slab_atom_but_H_ang": 0.13, "bader_charge_e": 0.21, "atoms'_Hirshfeld_moments_muB": [3.4, 1.6], "moment_of_the_cell_muB": 6.0, "highest_filled_and_lowest_empty_level_on_the_mesh_from_the_vacuum_eV": [-4.34, -3.86], "binding_within_the_cluster_lifted_off_and_frozen_eV": 2.8, "binding_of_that_frozen_cluster_to_the_slab_eV": 1.85, "distance_to_its_periodic_image_ang": 12.3, "atoms_from_its_middle_ang": ["Ru -0.55 -0.30 0.96", "Ru 0.55 0.30 -0.96"], "nearest_slab_atoms_ang": ["Se -1.14 1.31 -2.35", "Se 0.58 -1.68 -2.35", "Se 2.34 1.33 -2.34", "W 0.60 0.32 -3.99"]}, "reacted": {"shape": "a line", "distances_between_neighbours_ang": [2.64], "each_atom's_nearest_in_the_slab_ang": ["W 2.39, W 2.40, Se 2.43, Se 2.63, Se 2.64", "Se 2.28, Se 2.39, Se 2.39, W 2.61"], "heights_over_the_clean_slab's_highest_atom_but_H_ang": [-0.29, 0.96], "slab_bonds_parted": {"Se–W": 3}, "largest_move_of_a_slab_atom_but_H_ang": 2.18, "bader_charge_e": 0.09, "atoms'_Hirshfeld_moments_muB": [0.0, 0.0], "moment_of_the_cell_muB": 0.0, "highest_filled_and_lowest_empty_level_on_the_mesh_from_the_vacuum_eV": [-4.94, -4.42], "distance_to_its_periodic_image_ang": 11.3, "atoms_from_its_middle_ang": ["Ru 0.00 -1.16 -0.62", "Ru 0.00 1.16 0.62"], "nearest_slab_atoms_ang": ["Se -0.01 -0.81 1.78", "Se 1.72 2.54 -0.30", "Se -1.72 2.54 -0.30", "W -1.88 -1.21 -2.11", "W 1.88 -1.21 -2.11", "W 0.00 1.45 -1.97", "Se 1.69 -3.16 -0.34", "Se -1.69 -3.16 -0.34", "Se 0.00 -0.37 -3.68", "W 0.00 -4.11 -1.97"]}}, "states_in_HSE06+D3(BJ)": {"flat": {"moment_of_the_cell_muB": 4.0, "highest_filled_and_lowest_empty_level_on_the_mesh_from_the_vacuum_eV": [-4.52, -3.35]}, "heaped": {"moment_of_the_cell_muB": 6.0, "highest_filled_and_lowest_empty_level_on_the_mesh_from_the_vacuum_eV": [-4.48, -3.48]}, "clean slab": {"band_edges_from_the_vacuum_on_a_3x3_mesh_through_Gamma_eV": [-5.48, -3.44]}, "D3's_part_of_heaped_less_flat_which_can_jump_with_coordination_eV": 0.23}, "lone_adatom": {"binding_against_the_free_atom_eV": {"r²SCAN+rVV10": 2.16, "PBEsol": 3.07, "rev-vdW-DF2": 2.52, "HSE06+D3(BJ)": 2.15}, "in_r²SCAN+rVV10": {"each_atom's_nearest_in_the_slab_ang": ["Se 2.36, Se 2.36, Se 2.36"], "heights_over_the_clean_slab's_highest_atom_but_H_ang": [1.22], "largest_move_of_a_slab_atom_but_H_ang": 0.2, "bader_charge_e": 0.2, "atoms'_Hirshfeld_moments_muB": [1.4], "moment_of_the_cell_muB": 2.0, "highest_filled_and_lowest_empty_level_on_the_mesh_from_the_vacuum_eV": [-4.66, -3.79]}}, "free_atom's_unpaired_electrons": {"r²SCAN+rVV10": 4.0, "PBEsol": 4.0, "rev-vdW-DF2": 4.0, "HSE06+D3(BJ)": 4.0}, "bulk_metal_cohesive_energy_eV": {"r²SCAN+rVV10": 6.67, "PBEsol": 7.77, "rev-vdW-DF2": 7.16}, "clean_slab_in_r²SCAN+rVV10": {"band_edges_from_the_vacuum_on_a_3x3_mesh_through_Gamma_eV": [-5.35, -3.64]}, "notes_on_the_results": {"doubts": ["With 2 Ru a reacted structure lies lower in r²SCAN+rVV10, so the intact ones that the energies use are only metastable."]}, "run_times": ["relaxations with a learned potential, and not DFT, 6 runs (49 to 50 atoms): 1 to 6 s each on one shared H100.", "search for a cluster's structures on the learned potential PET-MAD-S v1.6.0, 2 runs (49 to 50 atoms): 69 to 227 s each on 8 vCPUs (AMD EPYC).", "search for a cluster's structures on the learned potential PET-OMat-S v1.0.0, 2 runs (49 to 50 atoms): 62 to 240 s each on 8 vCPUs (AMD EPYC, Intel Xeon).", "r²SCAN+rVV10 points of a first look at a cluster, in the DFT code, 10 runs (49 to 50 atoms): 167 to 605 s each on 8 vCPUs (AMD EPYC).", "r²SCAN+rVV10 points of a first look at a cluster (first steps chosen on PET-MAD-S v1.6.0, corrected to them), in the DFT code, 5 runs (49 to 50 atoms): 212 to 939 s each on 8 vCPUs (AMD EPYC, Intel Xeon).", "r²SCAN+rVV10 points of a first look at a cluster (first steps chosen on PET-OMat-S v1.0.0, corrected to them), in the DFT code, 7 runs (49 to 50 atoms): 174 to 538 s each on 8 vCPUs (AMD EPYC).", "r²SCAN+rVV10 points that relax a cluster, in the DFT code, 5 runs (49 to 50 atoms): 62 to 484 s each on 8 vCPUs (AMD EPYC).", "r²SCAN+rVV10 points that relax a cluster (first steps chosen on PET-OMat-S v1.0.0, corrected to them), in the DFT code (50 atoms): 216 s on 8 vCPUs (AMD EPYC).", "r²SCAN+rVV10 points that relax a cluster (first steps chosen on PET-MAD-S v1.6.0, corrected to them), in the DFT code, 3 runs (49 to 50 atoms): 63 to 228 s each on 8 vCPUs (AMD EPYC).", "r²SCAN+rVV10 points that relax a cluster, with the search for lower states, in the DFT code, 2 runs (50 atoms): 348 to 1,194 s each on 16 vCPUs (AMD EPYC).", "r²SCAN+rVV10 points that relax a cluster, with the search for lower states (first steps chosen on PET-OMat-S v1.0.0, corrected to them), in the DFT code (50 atoms): 593 s on 16 vCPUs (AMD EPYC).", "r²SCAN+rVV10 points that relax a cluster, with the search for lower states (first steps chosen on PET-MAD-S v1.6.0, corrected to them), in the DFT code, 2 runs (49 to 50 atoms): 223 to 508 s each on 16 vCPUs (AMD EPYC).", "PBEsol points that relax a cluster, with the search for lower states, in the DFT code, 2 runs (50 atoms): 227 to 612 s each on 16 vCPUs (AMD EPYC).", "rev-vdW-DF2 points that relax a cluster, with the search for lower states, in the DFT code, 2 runs (50 atoms): 202 to 649 s each on 16 vCPUs (AMD EPYC).", "HSE06+D3(BJ) single point of a cluster on its slab, with the search for lower states, in the DFT code, 3 runs (49 to 50 atoms): 35 to 101 s each on one H200.", "r²SCAN+rVV10 single points of a cluster lifted off its slab, with the search for lower states, in the DFT code, 2 runs (2 atoms): 132 to 137 s each on 8 vCPUs (AMD EPYC).", "r²SCAN+rVV10 scan of a sheet's lattice constant in the DFT code (3 atoms): 15 s on 8 vCPUs (AMD EPYC).", "r²SCAN+rVV10 relaxation of a clean slab (48 atoms): 223 s on 16 vCPUs (AMD EPYC).", "test of whether clusters break a slab's bonds, on the learned potential PET-MAD-S v1.6.0 (52 atoms): 69 s on 4 vCPUs (AMD EPYC).", "test of whether clusters break a slab's bonds, on the learned potential PET-OMat-S v1.0.0 (52 atoms): 93 s on 4 vCPUs (AMD EPYC).", "drawing of a cluster's random starts, 14 runs (49 to 54 atoms): 2 to 3 s each on 4 vCPUs (AMD EPYC).", "PBEsol scan of a sheet's lattice constant in the DFT code (3 atoms): 18 s on 8 vCPUs (AMD EPYC).", "PBEsol relaxation of a clean slab, 2 runs (48 atoms): 10 to 51 s each on 16 vCPUs (AMD EPYC).", "PBEsol points that relax a cluster, with the search for lower states (first steps chosen on PET-MAD-S v1.6.0, corrected to them), in the DFT code (49 atoms): 130 s on 16 vCPUs (AMD EPYC).", "rev-vdW-DF2 scan of a sheet's lattice constant in the DFT code (3 atoms): 22 s on 8 vCPUs (AMD EPYC).", "rev-vdW-DF2 relaxation of a clean slab, 2 runs (48 atoms): 14 to 85 s each on 16 vCPUs (AMD EPYC).", "rev-vdW-DF2 points that relax a cluster, with the search for lower states (first steps chosen on PET-MAD-S v1.6.0, corrected to them), in the DFT code (49 atoms): 178 s on 16 vCPUs (AMD EPYC).", "r²SCAN+rVV10 single point of a clean slab, with the search for lower states, in the DFT code (48 atoms): 201 s on 16 vCPUs (AMD EPYC).", "r²SCAN+rVV10 states of a free atom in the DFT code (1 atoms): 40 s on 8 vCPUs (AMD EPYC).", "r²SCAN+rVV10 relaxation of a bulk metal in the DFT code (2 atoms): 12 s on 8 vCPUs (AMD EPYC).", "r²SCAN+rVV10 single point of a clean slab, for its band edges, in the DFT code (48 atoms): 7 s on one H200.", "PBEsol single point of a clean slab, with the search for lower states, in the DFT code (48 atoms): 54 s on 16 vCPUs (AMD EPYC).", "PBEsol states of a free atom in the DFT code (1 atoms): 14 s on 8 vCPUs (AMD EPYC).", "PBEsol relaxation of a bulk metal in the DFT code (2 atoms): 8 s on 8 vCPUs (AMD EPYC).", "rev-vdW-DF2 single point of a clean slab, with the search for lower states, in the DFT code (48 atoms): 63 s on 16 vCPUs (AMD EPYC).", "rev-vdW-DF2 states of a free atom in the DFT code (1 atoms): 24 s on 8 vCPUs (AMD EPYC).", "rev-vdW-DF2 relaxation of a bulk metal in the DFT code (2 atoms): 9 s on 8 vCPUs (AMD EPYC).", "HSE06+D3(BJ) single point of a clean slab, with the search for lower states, in the DFT code (48 atoms): 40 s on one H200.", "HSE06+D3(BJ) states of a free atom in the DFT code (1 atoms): 29 s on 8 vCPUs (AMD EPYC).", "HSE06+D3(BJ) single point of a clean slab, for its band edges, in the DFT code (48 atoms): 12 s on one H200."]}